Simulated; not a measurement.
{"series": "Local modes of O_i in wurtzite GaN, by charge", "what_changes": "the charge", "about": "These values are gathered from the members' own records, and the series may have further members that aren't given here. A pair of members is compared in the methods that have both. The methods disagree on it if two put it in opposite orders, each by more than any stated margin, and it's otherwise too close to tell if one is within that margin. Signs are counted likewise. A percentage is null where the mean size is within the margin. Agreement between methods doesn't show that they're right.", "quantities": [{"quantity": "the harmonic wavenumber of the highest local vibrational mode of the defect's light atoms and their neighbours, in cm⁻¹", "methods_and_checks": ["Plane-wave PAW DFT in VASP, by finite displacements, in cells of 64 to 224 sites. Each method relaxes the defect itself, on one fixed lattice. A mode counts as local only outside the host's phonon bands, so a defect with none may still vibrate faster than one whose mode lies in a gap between them. Another method's value is for the mode that is highest in r²SCAN, though it may not be that method's own highest. It's r²SCAN's value times their ratio, which may be from a smaller cell or fewer k-points. A small v is a vacancy. For modes of heavier atoms, r²SCAN passed a check against 45 measured lines in semiconductors, with none in an oxide. It found no mode for one. Its harmonic values of the rest were 2.0% off on average and 9% at worst, and its changes between defects in one host were 8% off, with the right sign in 269 of the 270 that were over 3%. HSE06 was about 2% off, and PBEsol and RPBE 3 to 4% too low."], "members": [{"member": "-2", "note": "In r²SCAN it lies 16% above the host's phonon bands. The light atom with the largest share is O (13%), which is nearest to Ga at 1.89 Å and Ga at 1.90 Å.", "r²SCAN": 864.0, "HSE06": 861.0, "PBEsol": 834.0, "RPBE": 852.0}, {"member": "0", "note": "In r²SCAN it lies 39% above the host's phonon bands. The light atom with the largest share is O (56%), which is nearest to N at 1.46 Å and Ga at 1.82 Å.", "r²SCAN": 1032.0, "HSE06": 1100.0, "PBEsol": 1017.0, "RPBE": 1005.0}], "agreement": {"margin": 10.0, "all methods": {"on_each_member's_sign": {"agree": 2, "disagree": 0}, "on_each_pair's_order": {"agree": 1, "disagree": 0}}, "HSE06 against r²SCAN": {"on_each_member's_sign": {"agree": 2, "disagree": 0}, "on_each_pair's_order": {"agree": 1, "disagree": 0}, "mean_difference": 32.5, "mean_absolute_difference_as_percent_of_the_mean_size": 3.7, "mean_absolute_difference_in_changes_between_members_as_percent_of_their_mean_size": 42.3}, "PBEsol against r²SCAN": {"on_each_member's_sign": {"agree": 2, "disagree": 0}, "on_each_pair's_order": {"agree": 1, "disagree": 0}, "mean_difference": -22.5, "mean_absolute_difference_as_percent_of_the_mean_size": 2.4, "mean_absolute_difference_in_changes_between_members_as_percent_of_their_mean_size": 8.9}, "RPBE against r²SCAN": {"on_each_member's_sign": {"agree": 2, "disagree": 0}, "on_each_pair's_order": {"agree": 1, "disagree": 0}, "mean_difference": -19.5, "mean_absolute_difference_as_percent_of_the_mean_size": 2.1, "mean_absolute_difference_in_changes_between_members_as_percent_of_their_mean_size": 8.9}}}]}